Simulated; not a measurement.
{"series": "Ordered monolayers: R–SH → RS* + H*; bare monoclinic HfO₂(-111); 3.44 molecules per nm²", "what_changes": "the tail", "about": "These values are gathered from the members' own records, and the series may have further members that aren't given here. A pair of members is compared in the methods that have both. The methods disagree on it if two put it in opposite orders, each by more than any stated margin, and it's otherwise too close to tell if one is within that margin. Signs are counted likewise. A percentage is null where the mean size is within the margin. Agreement between methods doesn't show that they're right.", "quantities": [{"quantity": "the energy of the equation, per molecule, in eV", "methods_and_checks": ["Plane-wave PAW DFT in VASP 6.6.1, at 0 K with no vibrations. rev-vdW-DF2 relaxed the structures, and r²SCAN+rVV10, optB88-vdW and BEEF-vdW are single points on those. These calculations missed our marks against measured monolayers, as their changes of work function are off by 69 to 87%, mostly too negative, and their energies are unchecked. A second, harder search of 55 random layers found a packing over 0.1 eV lower for 3 of them, by up to 0.3 eV (16%). It moved their changes of work function, which depend strongly on the packing, by about 0.14 eV (12%) on average, and by up to 1.6 eV."], "members": [{"member": "R = 1H,1H,2H,2H-perfluorohexyl", "note": "Protons moved as it relaxed. In each cell the molecules have given 2 to the face, where by the equation they give 3. The values are of the relaxed structure.", "rev-vdW-DF2": -1.74, "r²SCAN+rVV10": -2.01, "optB88-vdW": -2.05, "BEEF-vdW": -1.43}, {"member": "R = pentafluorophenyl", "note": "Protons moved as it relaxed. In each cell the molecules have given 2 to the face, where by the equation they give 3. The values are of the relaxed structure.", "rev-vdW-DF2": -1.63, "r²SCAN+rVV10": -1.94, "optB88-vdW": -1.88, "BEEF-vdW": -1.21}, {"member": "R = 1H,1H,2H,2H-perfluorodecyl", "note": "Protons moved as it relaxed. In each cell the molecules have given 2 to the face, where by the equation they give 3. The values are of the relaxed structure.", "rev-vdW-DF2": -1.92, "r²SCAN+rVV10": -2.28, "optB88-vdW": -2.46, "BEEF-vdW": -1.72}], "agreement": {"margin": 0.1, "all methods": {"on_each_member's_sign": {"agree": 3, "disagree": 0}, "on_each_pair's_order": {"agree": 2, "disagree": 0, "too_close_to_tell": 1}}, "r²SCAN+rVV10 against rev-vdW-DF2": {"on_each_member's_sign": {"agree": 3, "disagree": 0}, "on_each_pair's_order": {"agree": 2, "disagree": 0, "too_close_to_tell": 1}, "mean_difference": -0.313, "mean_absolute_difference_as_percent_of_the_mean_size": 17.8, "mean_absolute_difference_in_changes_between_members_as_percent_of_their_mean_size": 31.0}, "optB88-vdW against rev-vdW-DF2": {"on_each_member's_sign": {"agree": 3, "disagree": 0}, "on_each_pair's_order": {"agree": 3, "disagree": 0}, "mean_difference": -0.367, "mean_absolute_difference_as_percent_of_the_mean_size": 20.8, "mean_absolute_difference_in_changes_between_members_as_percent_of_their_mean_size": 100.0}, "BEEF-vdW against rev-vdW-DF2": {"on_each_member's_sign": {"agree": 3, "disagree": 0}, "on_each_pair's_order": {"agree": 3, "disagree": 0}, "mean_difference": 0.31, "mean_absolute_difference_as_percent_of_the_mean_size": 17.6, "mean_absolute_difference_in_changes_between_members_as_percent_of_their_mean_size": 75.9}}}, {"quantity": "the change of work function, in eV", "methods_and_checks": ["Plane-wave PAW DFT in VASP 6.6.1, at 0 K with no vibrations. rev-vdW-DF2 relaxed the structures, and r²SCAN+rVV10, optB88-vdW and BEEF-vdW are single points on those. These calculations missed our marks against measured monolayers, as their changes of work function are off by 69 to 87%, mostly too negative, and their energies are unchecked. A second, harder search of 55 random layers found a packing over 0.1 eV lower for 3 of them, by up to 0.3 eV (16%). It moved their changes of work function, which depend strongly on the packing, by about 0.14 eV (12%) on average, and by up to 1.6 eV."], "members": [{"member": "R = 1H,1H,2H,2H-perfluorohexyl", "note": "Protons moved as it relaxed. In each cell the molecules have given 2 to the face, where by the equation they give 3. The values are of the relaxed structure.", "rev-vdW-DF2": 0.14, "r²SCAN+rVV10": 0.19, "optB88-vdW": 0.16, "BEEF-vdW": 0.24}, {"member": "R = pentafluorophenyl", "note": "Protons moved as it relaxed. In each cell the molecules have given 2 to the face, where by the equation they give 3. The values are of the relaxed structure.", "rev-vdW-DF2": 0.45, "r²SCAN+rVV10": 0.44, "optB88-vdW": 0.47, "BEEF-vdW": 0.56}, {"member": "R = 1H,1H,2H,2H-perfluorodecyl", "note": "Protons moved as it relaxed. In each cell the molecules have given 2 to the face, where by the equation they give 3. The values are of the relaxed structure.", "rev-vdW-DF2": 0.06, "r²SCAN+rVV10": 0.1, "optB88-vdW": 0.08, "BEEF-vdW": 0.15}], "agreement": {"margin": 0.3, "all methods": {"on_each_member's_sign": {"agree": 1, "disagree": 0, "too_close_to_tell": 2}, "on_each_pair's_order": {"agree": 1, "disagree": 0, "too_close_to_tell": 2}}, "r²SCAN+rVV10 against rev-vdW-DF2": {"on_each_member's_sign": {"agree": 1, "disagree": 0, "too_close_to_tell": 2}, "on_each_pair's_order": {"agree": 1, "disagree": 0, "too_close_to_tell": 2}, "mean_difference": 0.0267, "mean_absolute_difference_as_percent_of_the_mean_size": null, "mean_absolute_difference_in_changes_between_members_as_percent_of_their_mean_size": null}, "optB88-vdW against rev-vdW-DF2": {"on_each_member's_sign": {"agree": 1, "disagree": 0, "too_close_to_tell": 2}, "on_each_pair's_order": {"agree": 2, "disagree": 0, "too_close_to_tell": 1}, "mean_difference": 0.02, "mean_absolute_difference_as_percent_of_the_mean_size": null, "mean_absolute_difference_in_changes_between_members_as_percent_of_their_mean_size": null}, "BEEF-vdW against rev-vdW-DF2": {"on_each_member's_sign": {"agree": 1, "disagree": 0, "too_close_to_tell": 2}, "on_each_pair's_order": {"agree": 2, "disagree": 0, "too_close_to_tell": 1}, "mean_difference": 0.1, "mean_absolute_difference_as_percent_of_the_mean_size": null, "mean_absolute_difference_in_changes_between_members_as_percent_of_their_mean_size": null}}}]}